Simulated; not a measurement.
{"formula": "CmCrPo2O", "space_group": "C2/m", "property": "orbital make-up of the electronic states", "method": {"name": "r²SCAN, with Löwdin's projections of the states", "program": "our DFT code", "known_error": "In our tests on 61 crystals, our DFT code and VASP agreed within 0.05 eV on a centre and 1 point on a share nine times in ten, but another choice of orbitals often changes a share by 10 to 60% of itself, and typically moves a centre by 0.1 eV, or by 0.3 for an early metal's d and 0.7 for a metal's p."}, "notes": ["Our DFT code projects the states on free atoms' orbitals, made orthogonal by Löwdin's method, and our own script averages over energy, so counts and shares are approximate.", "A shell's centre is the mean energy of the middle 80% of its filled states, over all its element's atoms, and its marks are the means around their 10% and 90% points. Its count includes its share of the bonds, so a formally empty shell has one too.", "What a shell has below the lowest energy that is counted, as in the 2s bands of N, O and F, is left out, so its count can be short.", "Energies are from the Fermi level, and states are counted down to −12 eV. A shell may have gaps between its marks, so its centre is a mean and needn't be a level. Weight in a distant band can pull a mark far out, and the centre too.", "In reality the 5f states of Cm are much changed by spin–orbit coupling and by correlation, which are left out, so their figures are only a rough guide.", "Densities of states are of both spins, and are converged to about 5%, except beside narrow peaks and in dips. Those at the Fermi level are averaged over about 0.1 eV, so beside a steep edge they take in its tail.", "The rest of the states lies in shells that aren't named, such as most elements' outer s, or in no orbital, as between the atoms. Most metals' empty p shells aren't projected on, so their neighbours' counts and shares take in part of that weight.", "The d shell of Cm is wide enough to take in part of the neighbours' states, so its weight in the filled states and at the Fermi level can be too high.", "These states are calculated without spin–orbit coupling, which would split Po 6p.", "The remaining notes are on the crystal's structure and ground state.", "Nearly all the compounds of Cm and Po from which the hull is built are copies of like elements' compounds, so a missing competing phase is likelier than usual.", "r²SCAN can give a metal moments that are too large, or that the real one lacks, and can choose the wrong order."], "caution": "The crystal's structure or ground state is in some doubt; see the notes after the results.", "values": {"filled_shells": {"Cm 6d": {"electrons_per_atom": 1.4, "centre_eV": -3.92, "lower_mark_eV": -5.9, "upper_mark_eV": -1.2}, "Cm 5f": {"electrons_per_atom": 7.2, "centre_eV": -3.54, "lower_mark_eV": -4.3, "upper_mark_eV": -2.9}, "Cr 3d": {"electrons_per_atom": 4.7, "centre_eV": -2.11, "lower_mark_eV": -4.1, "upper_mark_eV": -1.0}, "Po 6p": {"electrons_per_atom": 4.4, "centre_eV": -2.66, "lower_mark_eV": -4.6, "upper_mark_eV": -0.8}, "O 2p": {"electrons_per_atom": 4.8, "centre_eV": -5.08, "lower_mark_eV": -6.1, "upper_mark_eV": -2.7}}, "states_at_the_fermi_level_per_eV_per_atom": 0.29, "mean_states_per_eV_per_atom_in_ranges_from_the_fermi_level": {"−1.5 to 0 eV": 0.49, "−0.3 to 0 eV": 0.32, "0 to 0.3 eV": 0.22, "0 to 1.5 eV": 0.29}, "shares_at_the_fermi_level_percent": {"Po 6p": 51, "Cr 3d": 30, "Cm 6d": 6, "Cm 5f": 4, "O 2p": 2, "the rest": 8}, "states_at_the_fermi_level_per_eV_per_atom_of_its_element": {"Cm 6d": 0.085, "Cm 5f": 0.056, "Cr 3d": 0.43, "Po 6p": 0.37, "O 2p": 0.022}}, "structure": {"cell": {"a": 12.149, "b": 4.069, "c": 9.745, "beta": 94.28}, "sites": [["Cm", "4i", 0.2098, 0, 0.3511], ["Cr", "2a", 0, 0, 0], ["Cr", "2d", 0, 0.5, 0.5], ["Po", "4i", 0.0605, 0, 0.7083], ["Po", "4i", 0.3499, 0, 0.9288], ["O", "4i", 0.336, 0, 0.5441]], "relaxed_in": "r²SCAN", "starting_structure": "a guess, made by putting other elements into another crystal's structure, with its cell estimated from like compounds, by learned potentials and a fit to DFT's volumes"}, "ground_state": {"method": "r²SCAN", "program": "our DFT code", "energy_above_hull_meV_per_atom": 108, "magnetic_order": "antiferromagnetic", "kind_of_order_is_decided_in_this_method": false}, "notes_on_the_results": {"notes": ["Within 1.5 eV of the Fermi level the density of states, per eV and atom and averaged over about 0.1 eV, is highest (0.97) at the upper end of that range. Within 1.5 eV of the Fermi level it is lowest (0.17) at +0.35 eV.", "The remaining notes are on the crystal's structure and ground state.", "The magnetic order is undecided, since the lowest states are too close to rank with confidence."]}, "run_times": {"this_property": ["Our DFT code, r²SCAN single point with density of states (20 atoms, 108 k-points, 672-point k-mesh for the density of states, spin-polarised): 9.6 min on 16 vCPUs (Intel Xeon)."]}}